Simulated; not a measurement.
{"material": "amorphous Ge₃₂Sb₁₁Te₃₀.₂Se₂₆.₈", "family": "chalcogenide glasses", "design": {"Ge": 32, "As": 0, "Sb": 11, "Si": 0, "Ga": 0, "chalcogens": {"Te": 53, "Se": 47}}, "nominal_atomic_percent": {"Ge": 32, "Sb": 11, "Te": 30.21, "Se": 26.79}, "method": "One small cell of this glass, which a learned potential quenched from the melt. r²SCAN-D3 in the DFT code relaxed the atoms without spin, in a cell whose volume the potential had set, and HSE06 was run on the result. A gap lies between a cell's highest filled and lowest empty levels at Γ. The gap without tail states leaves about four orbitals per hundred atoms out of each band. The formation energy is from the elements' crystals, with no correction. The quench is many orders of magnitude faster than any real melt's, and the glass has no hydrogen or pores, so a deposited film may be denser or lighter. This composition may crystallise or unmix when it is really melted. In tests r²SCAN-D3 lowered the potential's resting cells by 20 to 75 meV/atom, so the potential's structures are approximate.", "check_against_measurements": "None of these values has been checked against measurements.", "atoms_in_the_cell": {"Ge": 25, "Sb": 8, "Se": 21, "Te": 24}, "shows_crystalline_order": false, "formation_energy_ev_per_atom": -0.056, "r2scan_gap_ev": 0.455, "r2scan_gap_without_tail_states_ev": 1.009, "hse06_gap_ev": 0.701, "hse06_gap_without_tail_states_ev": 1.334, "relaxation": {"converged": true, "steps": 11, "energy_change_ev": -2.237, "largest_force_left_ev_per_angstrom": 0.048}, "structure_from_the_learned_potential": {"cubic_cell_side_angstrom": 13.471, "positions_angstrom": {"Ge": [[12.478, 10.415, 2.851], [9.634, 6.958, 8.087], [6.026, 5.592, 0.035], [8.567, 3.128, 7.247], [2.327, 10.465, 7.642], [5.53, 11.84, 5.453], [1.41, 1.018, 9.511], [8.609, 12.592, 9.249], [6.393, 6.099, 7.622], [7.954, 13.228, 6.855], [10.211, 5.979, 4.543], [9.905, 4.454, 0.938], [11.263, 7.551, 1.776], [8.537, 4.015, 11.081], [2.263, 4.287, 11.583], [7.748, 12.686, 0.244], [11.063, 9.638, 8.42], [5.334, 9.83, 9.991], [2.466, 11.699, 11.378], [2.943, 3.342, 0.439], [1.304, 3.009, 4.033], [5.267, 11.809, 13.31], [12.05, 6.428, 10.986], [9.452, 9.989, 11.892], [1.146, 4.457, 9.255]], "Sb": [[0.866, 0.1, 2.316], [3.011, 6.878, 2.26], [9.646, 12.66, 3.085], [13.018, 12.046, 5.916], [2.865, 4.225, 7.163], [5.203, 1.315, 2.859], [7.272, 7.428, 1.714], [3.213, 8.039, 13.019]], "Se": [[0.591, 13.16, 11.295], [3.27, 1.819, 4.62], [9.417, 1.385, 5.858], [11.854, 5.375, 2.602], [13.275, 6.361, 8.829], [4.434, 9.976, 6.563], [13.162, 8.788, 1.158], [8.339, 1.013, 1.763], [5.628, 0.366, 6.71], [0.917, 3.45, 1.693], [8.491, 10.854, 1.629], [4.51, 4.703, 1.82], [10.407, 4.606, 7.473], [7.887, 7.516, 6.413], [4.932, 12.196, 3.176], [7.865, 11.235, 5.521], [1.014, 4.9, 5.414], [7.29, 3.561, 13.103], [13.186, 2.557, 8.914], [3.889, 1.146, 0.607], [13.033, 1.357, 4.276]], "Te": [[8.051, 5.013, 3.116], [10.082, 8.675, 3.81], [9.663, 7.009, 13.233], [8.187, 9.926, 9.411], [2.208, 9.428, 10.074], [11.917, 12.539, 1.181], [6.03, 9.275, 12.626], [11.066, 3.766, 11.651], [6.4, 3.955, 6.098], [11.172, 12.379, 8.468], [1.919, 13.068, 7.309], [4.964, 12.501, 10.649], [5.098, 8.309, 3.389], [3.847, 6.826, 7.601], [1.48, 11.194, 3.8], [0.641, 6.231, 12.774], [11.964, 9.424, 10.953], [2.579, 11.002, 0.429], [3.617, 2.196, 10.174], [7.749, 6.342, 10.069], [9.661, 12.809, 11.83], [4.408, 5.868, 11.339], [7.628, 2.168, 9.492], [0.069, 9.341, 6.734]]}}, "structure_relaxed_by_dft": {"cubic_cell_side_angstrom": 13.471, "positions_angstrom": {"Ge": [[12.451, 10.423, 3.322], [9.714, 6.901, 8.092], [6.083, 5.711, 13.464], [8.651, 2.935, 7.362], [2.339, 10.74, 7.63], [5.45, 11.971, 5.258], [1.516, 1.142, 9.576], [8.808, 12.61, 9.264], [6.376, 6.095, 7.732], [8.004, 13.045, 6.778], [9.698, 5.52, 4.669], [9.712, 4.152, 0.801], [11.295, 7.198, 2.269], [8.569, 3.951, 10.895], [2.225, 4.59, 11.419], [7.98, 12.482, 0.024], [11.26, 9.935, 8.506], [5.483, 9.72, 10.088], [2.601, 11.675, 11.418], [2.775, 3.439, 0.201], [1.251, 3.19, 3.855], [5.485, 11.889, 13.276], [11.996, 6.702, 10.854], [9.622, 9.969, 11.786], [1.081, 4.547, 9.121]], "Sb": [[0.873, 0.26, 2.383], [2.889, 7.032, 2.127], [9.651, 12.627, 2.998], [12.775, 12.203, 5.869], [2.875, 4.062, 7.178], [5.096, 1.459, 2.634], [7.474, 7.393, 2.06], [3.083, 8.229, 12.876]], "Se": [[0.793, 13.209, 11.33], [3.032, 1.673, 4.289], [9.3, 1.395, 5.686], [11.668, 5.051, 3.117], [13.406, 6.529, 8.733], [4.285, 10.145, 6.37], [13.188, 8.566, 1.9], [8.322, 0.875, 1.598], [5.621, 0.359, 6.667], [0.776, 3.57, 1.521], [8.704, 10.702, 1.548], [4.309, 4.78, 1.541], [10.388, 4.462, 7.774], [7.792, 7.476, 6.505], [4.833, 12.326, 2.958], [7.684, 11.179, 5.198], [1.264, 5.07, 5.239], [7.363, 3.652, 13.038], [13.159, 2.572, 9.133], [3.895, 1.302, 0.288], [12.943, 1.579, 4.196]], "Te": [[7.531, 4.816, 3.068], [9.753, 8.28, 4.054], [9.948, 6.843, 0.08], [8.307, 9.91, 9.318], [2.347, 9.481, 9.985], [12.057, 12.307, 1.336], [6.029, 9.28, 12.745], [10.928, 3.515, 11.767], [6.312, 3.78, 6.639], [11.462, 12.681, 8.564], [1.803, 13.316, 7.228], [5.054, 12.442, 10.583], [4.981, 8.127, 3.503], [3.831, 6.688, 7.711], [1.473, 11.374, 3.865], [0.543, 6.403, 12.716], [12.23, 9.522, 10.946], [2.297, 10.896, 0.391], [3.717, 2.344, 10.011], [7.788, 6.505, 10.046], [10.044, 12.717, 11.881], [4.496, 5.937, 11.231], [7.876, 1.746, 9.6], [0.091, 9.59, 6.72]]}}, "run_times": ["a learned potential's quench at 0.5 K/ps in LAMMPS, 4 melts to a run, 4 runs (399 to 400 atoms): 5,291 to 7,070 s each on 4 vCPUs (AMD EPYC).", "a learned potential's quench of 6 small cells in LAMMPS (78 atoms): 232 s on 4 vCPUs (AMD EPYC).", "r²SCAN-D3 relaxation, 6 runs (78 to 82 atoms): 100 to 365 s each on 16 vCPUs (AMD EPYC, Intel Xeon).", "r²SCAN-D3 single point, 6 runs (78 to 82 atoms): 10 to 20 s each on 16 vCPUs (AMD EPYC, Intel Xeon).", "HSE06 single point, 6 runs (78 to 82 atoms): 27 to 51 s each on 16 vCPUs (AMD EPYC, Intel Xeon)."]}